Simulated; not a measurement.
{"material": "F-43m VFeSb(100) on I-4 Cu₂ZnSnSe₄(100)", "family": "junctions of semiconductors and insulators", "design": {"substrate": "Cu2ZnSnSe4", "film": "VFeSb", "fit": 1}, "method": "One abrupt interface between two stoichiometric slabs in vacuum, at 0 K, with the film strained to the substrate. Indices are on the axes of each space group's standard setting. Each crystal was relaxed beforehand in r²SCAN+rVV10 in VASP. The learned potential PET-MAD ranked its faces and endings, and with D3 chose the arrangement, and but for magnetic metals and some other magnets set the film's thinning and inner displacements and each slab's far face, which DFT holds as they are. r²SCAN+rVV10 in our DFT code (PAW, 480 eV, dipole correction) relaxed up to 6 Å on each side of the interface, and the same atoms of each slab alone, for up to three pairs of endings. The values are those of the pair with the highest work of separation less the cost of its two cuts, which is the potential's less what the bare slabs gain in DFT. Band edges are those of the unstrained bulk crystals in HSE06, plus any spin–orbit shift from r²SCAN in VASP, lined up by the atoms' potentials in each slab's middle, and followed to the interface along any field there.", "check_against_measurements": {"summary": "The valence offsets were compared with published measurements on 103 pairs, whatever face was measured, and the conduction offsets on 40, many of them derived from measured gaps. They were 0.91 and 0.93 eV off (root mean square). Half of the valence offsets were within 0.38 eV, but 19 missed by over 1 eV, and the worst by 3.9 eV. Sorted afterwards, those with a face that is said to be made neutral by a partly filled plane, or with a warning of a field, did no better than predicting no change, and those with a gap of over 6 eV were about 1.2 eV off. The work and the dipole are unchecked. About a fifth of the library was added after this comparison: most of its magnets, ordered alloys and semimetals, every crystal of over 24 atoms, and those with Pr, Nd or a noble gas.", "properties": {"valence offset": {"bar": "missed, with a mean error in a change of 0.92 eV, against a bar of 0.35 and 1.76 for predicting no change", "least_change_taken_as_resolved": "0.95 eV"}, "conduction offset": {"bar": "missed, with a mean error in a change of 0.70 eV, against a bar of 0.35 and 1.42 for predicting no change", "least_change_taken_as_resolved": "0.95 eV"}}}, "warnings": ["Nothing tests how far the two crystals would react in time, or whether this interface could be grown. Other faces, endings or oxygen contents can give very different values."], "caution": "Some of these results are doubtful; see the notes after them.", "substrate": {"formula": "Cu2ZnSnSe4", "space_group": "I-4", "lattice_lengths_A": [5.678, 5.678, 11.33], "face": "(100)", "cells_in_the_ending": 1, "outer_planes_before_relaxing": "Se₂, Cu₂ZnSn at 1.5 Å, Se₄ at 2.9 Å (the cut goes through a plane of Se₄, and leaves it partly filled, with Se₂)", "on_the_relaxed_bare_face": "each element's outermost atom lies at a depth of 0.0 Å for Se, 1.4 Å for Sn, 1.5 Å for Zn and 1.6 Å for Cu", "hse06_gap_eV": 0.76, "r2scan_rvv10_gap_without_spin_orbit_coupling_eV": 0.08, "spin_orbit_coupling_included": true, "bare_ionisation_energy_eV": 5.29, "bare_electron_affinity_eV": 4.52}, "film": {"formula": "VFeSb", "space_group": "F-43m", "lattice_lengths_A": [5.738, 5.738, 5.738], "face": "(100)", "cells_in_the_ending": 2, "outer_planes_before_relaxing": "Fe, V₂Sb₂ at 1.4 Å, Fe₂ at 2.9 Å", "on_the_relaxed_bare_face": "each element's outermost atom lies at a depth of 0.0 Å for Fe, 0.9 Å for Sb and 1.4 Å for V", "note": "The lattice lengths are the unstrained crystal's, and the bare levels the strained film's.", "hse06_gap_eV": 1.44, "r2scan_rvv10_gap_without_spin_orbit_coupling_eV": 0.6, "spin_orbit_coupling_included": true, "bare_ionisation_energy_eV": 4.54, "bare_electron_affinity_eV": 3.1}, "fit": "4 cells of VFeSb(100) on 1 of Cu₂ZnSnSe₄(100), with [010] along [010], in 64.3 Å² and 160 atoms; the film is strained by −1.0% and −1.3% in the plane and +0.9% along its normal", "values": {"valence_offset_eV": -0.08, "conduction_offset_eV": 0.6, "work_of_separation_J_per_m2": 1.86, "shortest_distance_across_A": 2.39, "interface_dipole_eV": -0.83, "alignment": "between types I and II, as the two valence edges are nearly level"}, "standard_errors": {}, "definitions": {"valence_offset_eV": "The film's valence edge less the substrate's.", "conduction_offset_eV": "The film's conduction edge less the substrate's.", "work_of_separation_J_per_m2": "The energy to part the interface into two relaxed slabs, with the film still strained.", "shortest_distance_across_A": "The shortest distance between an atom of the substrate and one of the film.", "interface_dipole_eV": "How far joining raises the film's levels against the substrate's, from where a common vacuum level puts them."}, "search": ["the learned potential PET-MAD, with D3's dispersion, relaxed 32 placings of 2 pairs of endings, and has a work of separation of 1.86 J/m² for this one", "Cu₂ZnSnSe₄ ends, before relaxing and in one cell of its face, in Se₂, Cu₂ZnSn at 1.5 Å, Se₄ at 2.9 Å (the cut goes through a plane of Se₄, and leaves it partly filled, with Se₂)", "VFeSb(100) is made neutral by a partly filled outer plane, and ends, before relaxing and in 2 cells of its face, in Fe, V₂Sb₂ at 1.4 Å, Fe₂ at 2.9 Å"], "other_endings": ["in the same DFT with Cu₂ZnSnSe₄ ending in another arrangement of the same planes, which ranks 0.30 J/m² behind: valence offset −0.16 eV, conduction offset +0.53 eV, dipole −1.61 eV and work of separation 1.53 J/m², with a bare ionisation energy of 6.00 eV for Cu₂ZnSnSe₄ and Fe–Se nearest across (its joined cell's furthest atom, of Zn, moved 0.88 Å; less sure, for next to no gap in the joined cell and states deep in a bare slab's gap)"], "bonding": "shortest distance across 2.39 Å (Fe–Se, the film's atom first); contacts within 1.17 times their covalent radii and 0.7 Å of both atoms' shortest: Fe–Se 3.1 per nm² at 2.39–2.50 Å, V–Se 3.1 per nm² at 2.41–2.44 Å, Fe–Cu 3.1 per nm² at 2.45–2.66 Å, Fe–Sn 1.6 per nm² at 2.52 Å, Sb–Cu 1.6 per nm² at 3.10 Å", "structure": {"cell_A": [[5.678, 0.0, 0.0], [0.0, 11.33, 0.0], [0.0, 0.0, 60.48]], "symbols": "Se Se Cu Cu Zn Sn Se Se Se Se Cu Cu Zn Sn Se Se Se Se Cu Cu Zn Sn Se Se Se Se Cu Cu Zn Sn Se Se Se Se Cu Cu Zn Sn Se Se Se Se Cu Cu Zn Sn Se Se Se Se Cu Cu Zn Sn Se Se Se Se Cu Cu Zn Sn Se Se Fe V Sb V Sb Fe Fe V Sb V Sb Fe Fe V Sb V Sb Fe Fe V Sb V Sb Fe Fe V Sb V Sb Fe Fe V Sb V Sb Fe Fe V Sb V Sb Fe Fe V Sb V Sb Fe Fe V Sb V Sb Fe Fe V Sb V Sb Fe Fe V Sb V Sb Fe Fe V Sb V Sb Fe Fe V Sb V Sb Fe Fe V Sb V Sb Fe Fe V Sb V Sb Fe Fe V Sb V Sb Fe", "substrate_atoms": 64, "positions_from_the_learned_potential_A": [[4.84, 0.91, 7.41], [0.96, 10.59, 7.28], [2.75, 5.53, 9.66], [0.47, 9.15, 9.02], [2.81, 0.1, 8.8], [0.59, 3.03, 8.49], [1.23, 7.16, 10.08], [4.25, 9.96, 10.17], [4.37, 4.07, 10.19], [1.51, 1.42, 10.36], [5.67, 11.32, 11.58], [2.87, 2.86, 11.66], [5.6, 5.61, 11.61], [2.83, 8.49, 11.67], [4.21, 1.36, 12.96], [1.52, 4.31, 13.0], [1.32, 9.97, 13.11], [4.31, 7.02, 13.16], [2.84, 5.67, 14.48], [0.0, 8.5, 14.48], [2.84, 11.33, 14.48], [0.0, 2.83, 14.48], [1.37, 7.02, 15.8], [4.36, 9.97, 15.84], [4.16, 4.31, 15.95], [1.47, 1.36, 15.99], [0.0, 0.0, 17.32], [2.84, 2.83, 17.32], [0.0, 5.67, 17.32], [2.84, 8.5, 17.32], [4.21, 1.36, 18.64], [1.52, 4.31, 18.68], [1.32, 9.97, 18.79], [4.31, 7.02, 18.83], [2.84, 5.67, 20.16], [0.0, 8.5, 20.16], [2.84, 0.0, 20.16], [0.0, 2.83, 20.16], [1.37, 7.02, 21.48], [4.36, 9.97, 21.52], [4.16, 4.31, 21.63], [1.47, 1.36, 21.67], [0.0, 0.0, 22.99], [2.84, 2.83, 22.99], [0.0, 5.67, 22.99], [2.84, 8.5, 22.99], [4.21, 1.36, 24.32], [1.52, 4.31, 24.36], [1.34, 10.03, 24.46], [4.36, 7.06, 24.49], [2.99, 5.58, 25.78], [5.56, 8.65, 25.86], [2.87, 0.03, 25.85], [0.06, 2.75, 25.84], [1.5, 7.16, 26.82], [4.26, 10.07, 27.31], [4.19, 4.16, 27.32], [1.42, 1.2, 27.51], [0.33, 10.8, 28.92], [2.53, 2.92, 28.63], [0.05, 5.83, 28.2], [2.33, 8.84, 28.68], [1.89, 4.95, 29.58], [4.64, 7.53, 29.53], [3.3, 0.36, 53.2], [2.11, 7.22, 51.86], [1.64, 10.03, 52.26], [4.49, 10.51, 51.85], [4.96, 7.68, 52.27], [0.46, 0.36, 50.62], [3.3, 8.86, 50.62], [4.72, 7.44, 49.23], [4.72, 10.28, 49.13], [1.88, 10.28, 49.23], [1.88, 7.44, 49.13], [3.3, 0.36, 47.72], [0.46, 8.86, 47.72], [1.88, 7.44, 46.28], [1.88, 10.28, 46.28], [4.72, 10.28, 46.28], [4.72, 7.44, 46.28], [0.46, 0.36, 44.83], [3.3, 8.86, 44.83], [4.72, 7.44, 43.38], [4.72, 10.28, 43.38], [1.88, 10.28, 43.38], [1.88, 7.44, 43.38], [3.3, 0.36, 41.93], [0.46, 8.86, 41.93], [1.88, 7.44, 40.49], [1.88, 10.28, 40.49], [4.72, 10.28, 40.49], [4.72, 7.44, 40.49], [0.46, 0.36, 39.04], [3.3, 8.86, 39.04], [4.72, 7.44, 37.59], [4.72, 10.28, 37.59], [1.88, 10.28, 37.59], [1.88, 7.44, 37.59], [3.3, 0.36, 36.14], [0.46, 8.86, 36.14], [1.87, 7.45, 34.71], [1.88, 10.28, 34.69], [4.72, 10.29, 34.64], [4.71, 7.46, 34.74], [0.47, 0.4, 33.22], [3.36, 8.9, 33.24], [4.8, 7.55, 31.94], [4.63, 10.46, 31.6], [1.82, 10.22, 31.83], [1.98, 7.35, 31.84], [0.64, 8.97, 30.54], [3.3, 6.03, 53.2], [2.11, 1.55, 51.86], [1.64, 4.37, 52.26], [4.49, 4.84, 51.85], [4.96, 2.02, 52.27], [0.46, 6.03, 50.62], [3.3, 3.19, 50.62], [4.72, 1.78, 49.23], [4.72, 4.61, 49.13], [1.88, 4.61, 49.23], [1.88, 1.78, 49.13], [3.3, 6.03, 47.72], [0.46, 3.19, 47.72], [1.88, 1.78, 46.28], [1.88, 4.61, 46.28], [4.72, 4.61, 46.28], [4.72, 1.78, 46.28], [0.46, 6.03, 44.83], [3.3, 3.19, 44.83], [4.72, 1.78, 43.38], [4.72, 4.61, 43.38], [1.88, 4.61, 43.38], [1.88, 1.78, 43.38], [3.3, 6.03, 41.93], [0.46, 3.19, 41.93], [1.88, 1.78, 40.49], [1.88, 4.61, 40.49], [4.72, 4.61, 40.49], [4.72, 1.78, 40.49], [0.46, 6.03, 39.04], [3.3, 3.19, 39.04], [4.72, 1.78, 37.59], [4.72, 4.61, 37.59], [1.88, 4.61, 37.59], [1.88, 1.78, 37.59], [3.3, 6.03, 36.14], [0.46, 3.19, 36.14], [1.89, 1.78, 34.64], [1.89, 4.61, 34.74], [4.72, 4.61, 34.69], [4.73, 1.78, 34.72], [0.44, 6.02, 33.29], [3.28, 3.17, 33.26], [4.84, 1.92, 31.94], [4.51, 4.77, 31.78], [1.67, 4.46, 31.96], [2.05, 1.64, 31.6], [0.43, 3.26, 30.61]], "relaxed_positions_A": [[4.84, 0.91, 7.41], [0.96, 10.59, 7.28], [2.75, 5.53, 9.66], [0.47, 9.15, 9.02], [2.81, 0.1, 8.8], [0.59, 3.03, 8.49], [1.23, 7.16, 10.08], [4.25, 9.96, 10.17], [4.37, 4.07, 10.19], [1.51, 1.42, 10.36], [5.67, 11.32, 11.58], [2.87, 2.86, 11.66], [5.6, 5.61, 11.61], [2.83, 8.49, 11.67], [4.21, 1.36, 12.96], [1.52, 4.31, 13.0], [1.32, 9.97, 13.11], [4.31, 7.02, 13.16], [2.84, 5.67, 14.48], [0.0, 8.5, 14.48], [2.84, 11.33, 14.48], [0.0, 2.83, 14.48], [1.37, 7.02, 15.8], [4.36, 9.97, 15.84], [4.16, 4.31, 15.95], [1.47, 1.36, 15.99], [0.0, 0.0, 17.32], [2.84, 2.83, 17.32], [0.0, 5.67, 17.32], [2.84, 8.5, 17.32], [4.21, 1.36, 18.64], [1.52, 4.31, 18.68], [1.32, 9.97, 18.79], [4.31, 7.02, 18.83], [2.84, 5.67, 20.16], [0.0, 8.5, 20.16], [2.84, 0.0, 20.16], [0.0, 2.83, 20.16], [1.37, 7.02, 21.48], [4.36, 9.97, 21.52], [4.16, 4.31, 21.63], [1.47, 1.36, 21.67], [0.0, 0.0, 22.99], [2.84, 2.83, 22.99], [0.0, 5.67, 22.99], [2.84, 8.5, 22.99], [4.21, 1.36, 24.32], [1.52, 4.31, 24.36], [1.33, 10.03, 24.45], [4.35, 7.05, 24.49], [2.98, 5.57, 25.8], [5.57, 8.65, 25.83], [2.87, 0.02, 25.84], [0.05, 2.75, 25.84], [1.49, 7.16, 26.83], [4.25, 10.04, 27.27], [4.15, 4.12, 27.35], [1.36, 1.16, 27.49], [0.34, 10.71, 28.87], [2.34, 2.88, 28.69], [0.0, 5.82, 28.18], [2.37, 8.8, 28.7], [1.9, 4.97, 29.53], [4.67, 7.52, 29.56], [3.33, 0.39, 53.22], [2.14, 7.24, 51.88], [1.67, 10.06, 52.29], [4.52, 10.53, 51.87], [4.99, 7.71, 52.29], [0.49, 0.39, 50.65], [3.33, 8.88, 50.64], [4.75, 7.47, 49.25], [4.75, 10.3, 49.15], [1.91, 10.3, 49.25], [1.91, 7.47, 49.15], [3.33, 0.39, 47.75], [0.49, 8.88, 47.75], [1.91, 7.47, 46.3], [1.91, 10.3, 46.3], [4.75, 10.3, 46.3], [4.75, 7.47, 46.3], [0.49, 0.39, 44.85], [3.33, 8.88, 44.85], [4.75, 7.47, 43.4], [4.75, 10.3, 43.4], [1.91, 10.3, 43.4], [1.91, 7.47, 43.4], [3.33, 0.39, 41.96], [0.49, 8.88, 41.96], [1.91, 7.47, 40.51], [1.91, 10.3, 40.51], [4.75, 10.3, 40.51], [4.75, 7.47, 40.51], [0.49, 0.39, 39.06], [3.33, 8.88, 39.06], [4.75, 7.47, 37.61], [4.75, 10.3, 37.61], [1.91, 10.3, 37.61], [1.91, 7.47, 37.61], [3.33, 0.39, 36.17], [0.49, 8.88, 36.17], [1.9, 7.48, 34.74], [1.91, 10.31, 34.69], [4.75, 10.32, 34.66], [4.74, 7.48, 34.77], [0.49, 0.44, 33.23], [3.4, 8.91, 33.27], [4.86, 7.58, 31.96], [4.67, 10.46, 31.65], [1.89, 10.25, 31.77], [2.03, 7.35, 31.88], [0.72, 9.01, 30.59], [3.33, 6.05, 53.22], [2.14, 1.58, 51.88], [1.67, 4.39, 52.29], [4.52, 4.87, 51.87], [4.99, 2.04, 52.29], [0.49, 6.05, 50.65], [3.33, 3.22, 50.64], [4.75, 1.8, 49.25], [4.75, 4.64, 49.15], [1.91, 4.64, 49.25], [1.91, 1.8, 49.15], [3.33, 6.05, 47.75], [0.49, 3.22, 47.75], [1.91, 1.8, 46.3], [1.91, 4.64, 46.3], [4.75, 4.64, 46.3], [4.75, 1.8, 46.3], [0.49, 6.05, 44.85], [3.33, 3.22, 44.85], [4.75, 1.8, 43.4], [4.75, 4.64, 43.4], [1.91, 4.64, 43.4], [1.91, 1.8, 43.4], [3.33, 6.05, 41.96], [0.49, 3.22, 41.96], [1.91, 1.8, 40.51], [1.91, 4.64, 40.51], [4.75, 4.64, 40.51], [4.75, 1.8, 40.51], [0.49, 6.05, 39.06], [3.33, 3.22, 39.06], [4.75, 1.8, 37.61], [4.75, 4.64, 37.61], [1.91, 4.64, 37.61], [1.91, 1.8, 37.61], [3.33, 6.05, 36.17], [0.49, 3.22, 36.17], [1.92, 1.8, 34.66], [1.92, 4.63, 34.75], [4.75, 4.63, 34.72], [4.75, 1.8, 34.74], [0.46, 6.05, 33.32], [3.32, 3.18, 33.28], [4.84, 1.92, 31.89], [4.58, 4.76, 31.81], [1.76, 4.54, 31.94], [2.03, 1.7, 31.65], [0.51, 3.33, 30.58]], "largest_force_eV_per_A": 0.027}, "notes_on_the_results": {"known_limit": "Our DFT code often warns that a k-mesh, which is shifted off Γ, lacks the crystal's symmetry. For 107 bulk crystals with that warning, the HSE06 gaps were within 0.1 eV of VASP's. Its effect on the slabs is untested. ", "warnings": ["Cu₂ZnSnSe₄'s bare levels, and so the dipole, are those of its partly filled plane, and may be far from a real surface's. So may the line-up, where the crystals hardly bond.", "r²SCAN all but closes Cu₂ZnSnSe₄'s gap, so its edges are less sure.", "Alone, the slab of VFeSb has states deep in its gap, as a face that isn't fully reconstructed does. Its bare levels, the dipole and the work may therefore be far from a real surface's, and so may the line-up where the crystals hardly bond.", "The joined cell has next to no gap in r²SCAN, so the offsets depend on how the states there are filled."]}, "run_times": ["structure search with the learned potential PET-MAD and D3 (160 atoms): 385 s on 16 vCPUs (AMD EPYC).", "r²SCAN+rVV10 potentials and edges of a bulk crystal in our DFT code, 2 runs (3 to 8 atoms): 7 to 9 s each on 16 vCPUs (AMD EPYC, Intel Xeon).", "HSE06 band edges of a bulk crystal in our DFT code, 2 runs (3 to 8 atoms): 13 to 23 s each on 16 vCPUs (AMD EPYC, Intel Xeon).", "r²SCAN+rVV10 relaxation of a slab in our DFT code, 5 runs (64 to 160 atoms): 121 to 2,727 s each on 16 vCPUs (AMD EPYC, Intel Xeon).", "r²SCAN+rVV10 single point of a slab in our DFT code, 5 runs (64 to 160 atoms): 59 to 657 s each on 16 vCPUs (AMD EPYC, Intel Xeon)."]}